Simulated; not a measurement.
{"material": "P6₃/mmc AuSn(10-11) on R-3m CdCN₂(11-20)", "family": "metals on semiconductors and insulators", "design": {"substrate": "CdCN2", "film": "AuSn", "fit": 1}, "method": "One abrupt interface between two stoichiometric slabs in vacuum, at 0 K, with the film strained to the substrate. Indices are on the axes of each space group's standard setting. Each crystal was relaxed beforehand in r²SCAN+rVV10 in VASP. The learned potential PET-MAD ranked its faces and endings, and with D3 chose the arrangement, and but for magnetic metals and some other magnets set the film's thinning and inner displacements and each slab's far face, which DFT holds as they are. r²SCAN+rVV10 in our DFT code (PAW, 480 eV, dipole correction) relaxed up to 6 Å on each side of the interface, and the same atoms of each slab alone, for up to three pairs of endings. The values are those of the pair with the highest work of separation less the cost of its two cuts, which is the potential's less what the bare slabs gain in DFT. Band edges are those of the unstrained bulk crystals in HSE06, plus any spin–orbit shift from r²SCAN in VASP, lined up by the atoms' potentials in each slab's middle, and followed to the interface along any field there.", "check_against_measurements": {"summary": "The barriers were compared with published measurements on 249 pairs, whatever face was measured and with a pair's two barriers related by its measured gap, and were 0.45 eV off for electrons and 0.53 for holes (root mean square), with the largest misses on wide gaps. Their differences between two substrates under one metal beat predicting none, though for electrons only narrowly without the gaps of over 5 eV, but those between two metals on one substrate didn't: they were 0.44 eV off against 0.38, though 70% of those measured at 0.2 eV or more had the right sign. The works were compared with those of 62 pairs, mostly from liquid drops on ceramics or glass and then raised by 28% (the median by which the solid metals' calculated surface energies exceed their liquids' measured surface tensions), and were 0.76 J/m² too high on average, most of all on nitrides, SiC and diamond, and their differences were worse than predicting none (1.04 against 0.54 J/m²). The dipole is unchecked. Where two metals' barriers were calculated to differ by 0.65 eV or more, the measured difference was typically a third of that, so a ranking of metals is the calculation's, and may not hold in real contacts. The 25 electron barriers that were calculated at 0.6 eV or less, with 1.5 eV or more for holes, were 0.5 eV too low on average. About a fifth of the library was added after this comparison: most of its magnets, ordered alloys and semimetals, every crystal of over 24 atoms, and those with Pr, Nd or a noble gas. Eleven electron barriers with those metals, seven of them Cr's, were then 0.77 eV off, or 0.43 without Cr on BN, which was 2.2 eV too low. Three more were stopped unfinished.", "properties": {"electron barrier": {"bar": "missed, with an error in a change of substrate of 0.63 eV, against a bar of 0.40 and 1.31 for predicting no change", "least_change_taken_as_resolved": "0.65 eV"}, "hole barrier": {"bar": "missed, with an error in a change of substrate of 0.80 eV, against a bar of 0.40 and 1.71 for predicting no change", "least_change_taken_as_resolved": "0.8 eV"}}, "failed": {"a barrier's change between two metals on one substrate": "an error of 0.44 eV, against a bar of 0.40 and 0.38 for predicting no change", "work of separation": "an error in a change of 1.04 J/m², against a bar of 0.45 and 0.54 for predicting no change"}}, "known_limit": "Against measurements of liquid metals on crystals with a gap, this method's works of separation did worse than predicting no change. They are those of ideal, clean faces, and can be many times the measured ones, above all on diamond, SiC and nitrides. Our DFT code often warns that a k-mesh, which is shifted off Γ, lacks the crystal's symmetry. For 107 bulk crystals with that warning, the HSE06 gaps were within 0.1 eV of VASP's. Its effect on the slabs is untested.", "warnings": ["Nothing tests how far the two crystals would react in time, or whether this interface could be grown. Other faces, endings or oxygen contents can give very different values."], "substrate": {"formula": "CdCN2", "space_group": "R-3m", "lattice_lengths_A": [3.533, 3.533, 14.586], "face": "(11-20)", "cells_in_the_ending": 1, "outer_planes_before_relaxing": "CdCN₂, CdCN₂ at 1.8 Å", "on_the_relaxed_bare_face": "each element's outermost atom lies at a depth of 0.0 Å for C, 0.0 Å for N and 0.1 Å for Cd", "hse06_gap_eV": 3.6, "r2scan_rvv10_gap_without_spin_orbit_coupling_eV": 2.73, "spin_orbit_coupling_included": true, "bare_ionisation_energy_eV": 5.53, "bare_electron_affinity_eV": 1.93}, "film": {"formula": "AuSn", "space_group": "P6_3/mmc", "lattice_lengths_A": [4.334, 4.334, 5.586], "face": "(10-11)", "cells_in_the_ending": 1, "outer_planes_before_relaxing": "AuSn, Sn at 0.5 Å, Au at 1.8 Å", "on_the_relaxed_bare_face": "each element's outermost atom lies at a depth of 0.0 Å for Sn and 0.3 Å for Au", "note": "The lattice lengths are the unstrained crystal's, and the bare levels the strained film's.", "bare_work_function_eV": 4.38}, "fit": "4 cells of AuSn(10-11) on 4 of CdCN₂(11-20), with [01-1-1] along [4-40-1], in 119.0 Å² and 240 atoms; the film is strained by +3.9% and −1.8% in the plane and −0.9% along its normal", "values": {"electron_barrier_eV": 1.98, "hole_barrier_eV": 1.62, "work_of_separation_J_per_m2": 0.71, "shortest_distance_across_A": 2.24, "interface_dipole_eV": 0.48}, "standard_errors": {"work_of_separation_J_per_m2": 0.01, "electron_barrier_eV": 0.27, "hole_barrier_eV": 0.27, "interface_dipole_eV": 0.16, "shortest_distance_across_A": 0.04}, "definitions": {"electron_barrier_eV": "The substrate's conduction edge less the Fermi level.", "hole_barrier_eV": "The Fermi level less the substrate's valence edge.", "work_of_separation_J_per_m2": "The energy to part the interface into two relaxed slabs, with the film still strained.", "shortest_distance_across_A": "The shortest distance between an atom of the substrate and one of the film.", "interface_dipole_eV": "How far joining raises the film's levels against the substrate's, from where a common vacuum level puts them.", "standard_errors": "Rough allowances for tied endings, a field in a slab, charge in r²SCAN's bands or a semimetal's gap on the k-mesh. They aren't statistical, and leave out the method's own error."}, "search": ["the learned potential PET-MAD, with D3's dispersion, relaxed 32 placings of 2 pairs of endings, and has a work of separation of 0.80 J/m² for this one", "CdCN₂ ends, before relaxing and in one cell of its face, in CdCN₂, CdCN₂ at 1.8 Å", "AuSn ends, before relaxing and in one cell of its face, in AuSn, Sn at 0.5 Å, Au at 1.8 Å"], "other_endings": ["in the same DFT with AuSn ending in Au, AuSn at 1.4 Å, Sn at 1.8 Å, which ranks 0.01 J/m² behind: electron barrier 2.52 eV, hole barrier 1.08 eV, dipole +0.16 eV and work of separation 0.70 J/m², with a bare work function of 4.61 eV for AuSn and Au–N nearest across (its joined cell's furthest atom, of Au, moved 0.59 Å)", "another pair of endings ties with the first, in this ranking or in the potential's alone, so its values could have come first"], "bonding": "shortest distance across 2.24 Å (Sn–N, the film's atom first); contacts within 1.17 times their covalent radii and 0.7 Å of both atoms' shortest: Sn–N 3.4 per nm² at 2.24–2.41 Å, Au–Cd 2.5 per nm² at 2.74–2.99 Å, Sn–Cd 2.5 per nm² at 2.89–3.21 Å", "structure": {"cell_A": [[-7.64, 5.643, 0.0], [-5.811, -11.285, 0.0], [0.0, 0.0, 44.8]], "symbols": "Cd C N N Cd C N N Cd C N N Cd C N N Cd C N N Cd C N N Cd C N N Cd C N N Cd C N N Cd C N N Cd C N N Cd C N N Cd C N N Cd C N N Cd C N N Cd C N N Cd C N N Cd C N N Cd C N N Cd C N N Cd C N N Cd C N N Cd C N N Cd C N N Cd C N N Cd C N N Cd C N N Cd C N N Cd C N N Cd C N N Cd C N N Cd C N N Cd C N N Cd C N N Cd C N N Cd C N N Cd C N N Cd C N N Cd C N N Cd C N N Cd C N N Cd C N N Cd C N N Cd C N N Au Sn Au Sn Au Sn Au Sn Au Sn Au Sn Au Sn Au Sn Au Sn Au Sn Au Sn Au Sn Au Sn Au Sn Au Sn Au Sn Au Sn Au Sn Au Sn Au Sn Au Sn Au Sn Au Sn Au Sn Au Sn Au Sn Au Sn Au Sn Au Sn Au Sn Au Sn Au Sn", "substrate_atoms": 176, "positions_from_the_learned_potential_A": [[-10.54, -0.0, 7.43], [-6.72, -2.82, 7.22], [-5.71, -2.13, 7.23], [-7.74, -3.52, 7.23], [-4.09, -2.82, 8.85], [-5.53, -5.64, 9.04], [-4.45, -5.07, 9.05], [-8.98, -0.57, 9.05], [-10.54, 0.0, 10.78], [-6.73, -2.82, 10.73], [-5.6, -2.33, 10.73], [-7.85, -3.31, 10.73], [-4.09, -2.82, 12.5], [-5.54, -5.64, 12.5], [-4.41, -5.17, 12.5], [-9.04, -0.48, 12.5], [-2.91, -5.64, 14.26], [-6.73, -2.82, 14.26], [-5.59, -2.35, 14.26], [-7.86, -3.3, 14.26], [-4.09, -2.82, 16.03], [-5.54, -5.64, 16.03], [-4.41, -5.17, 16.03], [-9.04, -0.48, 16.03], [-2.91, -5.64, 17.8], [-6.73, -2.82, 17.8], [-5.59, -2.35, 17.8], [-7.86, -3.3, 17.8], [-4.09, -2.82, 19.56], [-5.54, -5.64, 19.56], [-4.41, -5.17, 19.56], [-9.04, -0.48, 19.56], [-2.91, -5.61, 21.27], [-6.71, -2.84, 21.29], [-5.59, -2.34, 21.37], [-7.83, -3.34, 21.23], [-4.11, -2.79, 23.13], [-5.59, -5.64, 23.15], [-4.48, -5.12, 23.11], [-9.01, -0.46, 23.03], [-8.21, -5.56, 24.79], [-6.57, -2.79, 24.62], [-5.48, -2.29, 25.0], [-7.6, -3.32, 24.32], [-5.27, -0.0, 7.43], [-9.09, 2.82, 7.22], [-8.07, 3.51, 7.23], [-2.46, -3.52, 7.23], [-6.45, 2.82, 8.85], [-7.9, 0.0, 9.04], [-6.82, 0.57, 9.05], [-3.71, -0.57, 9.05], [-5.27, 0.0, 10.78], [-1.45, -2.82, 10.73], [-7.97, 3.31, 10.73], [-2.58, -3.31, 10.73], [-6.46, 2.82, 12.5], [-7.91, 0.0, 12.5], [-6.77, 0.48, 12.5], [-3.77, -0.48, 12.5], [-5.27, 0.0, 14.26], [-1.45, -2.82, 14.26], [-7.96, 3.3, 14.26], [-2.59, -3.3, 14.26], [-6.46, 2.82, 16.03], [-7.91, 0.0, 16.03], [-6.77, 0.48, 16.03], [-3.77, -0.48, 16.03], [-5.27, 0.0, 17.8], [-1.45, -2.82, 17.8], [-7.96, 3.3, 17.8], [-2.59, -3.3, 17.8], [-6.46, 2.82, 19.56], [-7.91, 0.0, 19.56], [-6.77, 0.48, 19.56], [-3.77, -0.48, 19.56], [-5.25, -0.01, 21.31], [-1.48, -2.81, 21.32], [-8.0, 3.31, 21.22], [-2.61, -3.29, 21.42], [-6.48, 2.78, 23.01], [-7.87, -0.03, 23.1], [-6.72, 0.41, 23.16], [-3.73, -0.48, 23.17], [-10.59, -0.09, 24.65], [-1.6, -3.02, 24.68], [-8.35, 3.27, 24.21], [-2.55, -3.64, 25.23], [-13.44, -5.64, 7.43], [-9.63, -8.47, 7.22], [-8.61, -7.77, 7.23], [-4.83, 2.12, 7.23], [-6.99, -8.46, 8.85], [-2.63, 0.0, 9.04], [-1.55, 0.57, 9.05], [-11.89, -6.21, 9.05], [-13.45, -5.64, 10.78], [-3.82, 2.82, 10.73], [-8.51, -7.97, 10.73], [-4.95, 2.33, 10.73], [-6.99, -8.46, 12.5], [-2.64, 0.0, 12.5], [-1.5, 0.48, 12.5], [-11.95, -6.12, 12.5], [-5.81, -11.29, 14.26], [-9.63, -8.46, 14.26], [-8.5, -7.99, 14.26], [-4.95, 2.35, 14.26], [-6.99, -8.46, 16.03], [-2.64, 0.0, 16.03], [-1.5, 0.48, 16.03], [-11.95, -6.12, 16.03], [-5.81, -11.29, 17.8], [-9.63, -8.46, 17.8], [-8.5, -7.99, 17.8], [-4.95, 2.35, 17.8], [-6.99, -8.46, 19.56], [-2.64, 0.0, 19.56], [-1.5, 0.48, 19.56], [-11.95, -6.12, 19.56], [-7.64, 5.64, 21.31], [-9.62, -8.47, 21.34], [-8.5, -7.98, 21.31], [-4.94, 2.32, 21.36], [-6.97, -8.48, 23.12], [-2.6, 0.01, 23.16], [-1.48, 0.51, 23.15], [-11.95, -6.17, 23.14], [-5.22, 0.06, 24.92], [-4.05, 2.87, 24.76], [-8.76, -8.02, 24.52], [-5.22, 2.45, 25.0], [-8.17, -5.64, 7.43], [-11.99, -2.82, 7.22], [-10.98, -2.13, 7.23], [-5.37, -9.16, 7.23], [-9.36, -2.82, 8.85], [-10.81, -5.64, 9.04], [-9.72, -5.07, 9.05], [-6.62, -6.21, 9.05], [-8.18, -5.64, 10.78], [-4.36, -8.46, 10.73], [-10.87, -2.33, 10.73], [-5.48, -8.96, 10.73], [-9.36, -2.82, 12.5], [-10.81, -5.64, 12.5], [-9.68, -5.17, 12.5], [-6.68, -6.12, 12.5], [-8.18, -5.64, 14.26], [-4.36, -8.46, 14.26], [-10.86, -2.35, 14.26], [-5.49, -8.94, 14.26], [-9.36, -2.82, 16.03], [-10.81, -5.64, 16.03], [-9.68, -5.17, 16.03], [-6.68, -6.12, 16.03], [-8.18, -5.64, 17.8], [-4.36, -8.46, 17.8], [-10.86, -2.35, 17.8], [-5.49, -8.94, 17.8], [-9.36, -2.82, 19.56], [-10.81, -5.64, 19.56], [-9.68, -5.17, 19.56], [-6.68, -6.12, 19.56], [-8.2, -5.66, 21.31], [-4.37, -8.45, 21.35], [-10.89, -2.3, 21.38], [-5.49, -8.95, 21.32], [-9.34, -2.8, 22.99], [-10.85, -5.64, 23.13], [-9.74, -5.11, 23.11], [-6.7, -6.16, 23.16], [-7.65, 5.54, 24.81], [-11.72, -2.81, 24.89], [-10.62, -2.25, 25.16], [-5.1, -8.99, 24.56], [-11.18, -4.61, 37.58], [-6.52, -6.25, 36.85], [-8.51, -4.32, 36.56], [-10.08, -6.63, 36.17], [-6.11, -4.08, 34.94], [-8.68, -4.32, 33.67], [-10.36, -6.64, 33.43], [-12.52, -4.73, 33.18], [-7.95, -6.38, 31.88], [-10.55, -6.63, 30.56], [-5.53, -6.13, 30.3], [-7.65, -4.21, 30.13], [-10.23, -4.27, 28.81], [-5.63, -6.21, 27.45], [-7.54, -4.29, 27.36], [-9.43, -6.44, 27.28], [-4.91, 2.45, 37.58], [-6.06, -10.48, 36.85], [-8.05, -8.56, 36.56], [-3.81, 0.42, 36.17], [-5.66, -8.31, 34.94], [-8.22, -8.55, 33.67], [-4.09, 0.42, 33.43], [-6.25, 2.33, 33.18], [-1.68, 0.67, 31.88], [-4.25, 0.34, 30.53], [-12.68, -4.73, 30.37], [-7.2, -8.45, 30.18], [-3.95, 2.48, 28.77], [-12.77, -4.46, 27.58], [-7.24, -8.4, 27.44], [-2.97, 0.41, 27.0], [-4.45, -1.79, 37.58], [-7.43, 2.21, 36.85], [-1.78, -1.5, 36.56], [-3.35, -3.81, 36.17], [-7.03, 4.39, 34.94], [-1.95, -1.5, 33.67], [-3.63, -3.82, 33.43], [-5.79, -1.9, 33.18], [-8.86, 2.08, 31.88], [-3.87, -3.84, 30.6], [-6.39, 2.32, 30.36], [-0.92, -1.39, 30.11], [-3.43, -1.75, 28.71], [-6.17, 2.54, 27.07], [-8.2, 4.43, 27.32], [-1.98, -3.72, 27.36], [-4.0, -6.02, 37.58], [-6.98, -2.02, 36.85], [-8.96, -0.09, 36.56], [-10.54, -2.4, 36.17], [-6.57, 0.15, 34.94], [-9.13, -0.09, 33.67], [-10.82, -2.41, 33.43], [-5.33, -6.14, 33.18], [-8.4, -2.15, 31.88], [-11.04, -2.32, 30.63], [-5.96, -1.87, 30.38], [-8.14, 0.02, 30.04], [-3.08, -5.89, 28.65], [-5.8, -2.13, 27.31], [-7.44, 0.07, 27.14], [-9.43, -2.15, 27.1]], "relaxed_positions_A": [[-10.54, -0.0, 7.43], [-6.72, -2.82, 7.22], [-5.71, -2.13, 7.23], [-7.74, -3.52, 7.23], [-4.09, -2.82, 8.85], [-5.53, -5.64, 9.04], [-4.45, -5.07, 9.05], [-8.98, -0.57, 9.05], [-10.54, 0.0, 10.78], [-6.73, -2.82, 10.73], [-5.6, -2.33, 10.73], [-7.85, -3.31, 10.73], [-4.09, -2.82, 12.5], [-5.54, -5.64, 12.5], [-4.41, -5.17, 12.5], [-9.04, -0.48, 12.5], [-2.91, -5.64, 14.26], [-6.73, -2.82, 14.26], [-5.59, -2.35, 14.26], [-7.86, -3.3, 14.26], [-4.09, -2.82, 16.03], [-5.54, -5.64, 16.03], [-4.41, -5.17, 16.03], [-9.04, -0.48, 16.03], [-2.91, -5.64, 17.8], [-6.73, -2.82, 17.8], [-5.59, -2.35, 17.8], [-7.86, -3.3, 17.8], [-4.09, -2.82, 19.56], [-5.54, -5.64, 19.56], [-4.41, -5.17, 19.56], [-9.04, -0.48, 19.56], [-2.92, -5.61, 21.3], [-6.71, -2.84, 21.28], [-5.58, -2.36, 21.36], [-7.83, -3.32, 21.21], [-4.08, -2.79, 23.17], [-5.58, -5.65, 23.11], [-4.46, -5.14, 23.1], [-9.06, -0.42, 23.05], [-8.17, -5.56, 24.82], [-6.56, -2.78, 24.58], [-5.48, -2.28, 24.97], [-7.59, -3.32, 24.29], [-5.27, -0.0, 7.43], [-9.09, 2.82, 7.22], [-8.07, 3.51, 7.23], [-2.46, -3.52, 7.23], [-6.45, 2.82, 8.85], [-7.9, 0.0, 9.04], [-6.82, 0.57, 9.05], [-3.71, -0.57, 9.05], [-5.27, 0.0, 10.78], [-1.45, -2.82, 10.73], [-7.97, 3.31, 10.73], [-2.58, -3.31, 10.73], [-6.46, 2.82, 12.5], [-7.91, 0.0, 12.5], [-6.77, 0.48, 12.5], [-3.77, -0.48, 12.5], [-5.27, 0.0, 14.26], [-1.45, -2.82, 14.26], [-7.96, 3.3, 14.26], [-2.59, -3.3, 14.26], [-6.46, 2.82, 16.03], [-7.91, 0.0, 16.03], [-6.77, 0.48, 16.03], [-3.77, -0.48, 16.03], [-5.27, 0.0, 17.8], [-1.45, -2.82, 17.8], [-7.96, 3.3, 17.8], [-2.59, -3.3, 17.8], [-6.46, 2.82, 19.56], [-7.91, 0.0, 19.56], [-6.77, 0.48, 19.56], [-3.77, -0.48, 19.56], [-5.26, -0.03, 21.33], [-1.49, -2.81, 21.3], [-8.0, 3.3, 21.2], [-2.63, -3.27, 21.41], [-6.47, 2.78, 23.0], [-7.9, -0.01, 23.08], [-6.75, 0.4, 23.11], [-3.76, -0.45, 23.15], [-10.63, -0.09, 24.76], [-1.58, -3.01, 24.62], [-8.33, 3.29, 24.16], [-2.54, -3.61, 25.19], [-13.44, -5.64, 7.43], [-9.63, -8.47, 7.22], [-8.61, -7.77, 7.23], [-4.83, 2.12, 7.23], [-6.99, -8.46, 8.85], [-2.63, 0.0, 9.04], [-1.55, 0.57, 9.05], [-11.89, -6.21, 9.05], [-13.45, -5.64, 10.78], [-3.82, 2.82, 10.73], [-8.51, -7.97, 10.73], [-4.95, 2.33, 10.73], [-6.99, -8.46, 12.5], [-2.64, 0.0, 12.5], [-1.5, 0.48, 12.5], [-11.95, -6.12, 12.5], [-5.81, -11.29, 14.26], [-9.63, -8.46, 14.26], [-8.5, -7.99, 14.26], [-4.95, 2.35, 14.26], [-6.99, -8.46, 16.03], [-2.64, 0.0, 16.03], [-1.5, 0.48, 16.03], [-11.95, -6.12, 16.03], [-5.81, -11.29, 17.8], [-9.63, -8.46, 17.8], [-8.5, -7.99, 17.8], [-4.95, 2.35, 17.8], [-6.99, -8.46, 19.56], [-2.64, 0.0, 19.56], [-1.5, 0.48, 19.56], [-11.95, -6.12, 19.56], [-7.64, 5.64, 21.32], [-9.62, -8.47, 21.31], [-8.5, -7.99, 21.3], [-4.94, 2.32, 21.32], [-6.97, -8.49, 23.13], [-2.63, 0.02, 23.12], [-1.49, 0.5, 23.1], [-11.95, -6.16, 23.08], [-5.3, 0.07, 24.94], [-4.0, 2.86, 24.72], [-8.68, -8.03, 24.58], [-5.17, 2.46, 24.91], [-8.17, -5.64, 7.43], [-11.99, -2.82, 7.22], [-10.98, -2.13, 7.23], [-5.37, -9.16, 7.23], [-9.36, -2.82, 8.85], [-10.81, -5.64, 9.04], [-9.72, -5.07, 9.05], [-6.62, -6.21, 9.05], [-8.18, -5.64, 10.78], [-4.36, -8.46, 10.73], [-10.87, -2.33, 10.73], [-5.48, -8.96, 10.73], [-9.36, -2.82, 12.5], [-10.81, -5.64, 12.5], [-9.68, -5.17, 12.5], [-6.68, -6.12, 12.5], [-8.18, -5.64, 14.26], [-4.36, -8.46, 14.26], [-10.86, -2.35, 14.26], [-5.49, -8.94, 14.26], [-9.36, -2.82, 16.03], [-10.81, -5.64, 16.03], [-9.68, -5.17, 16.03], [-6.68, -6.12, 16.03], [-8.18, -5.64, 17.8], [-4.36, -8.46, 17.8], [-10.86, -2.35, 17.8], [-5.49, -8.94, 17.8], [-9.36, -2.82, 19.56], [-10.81, -5.64, 19.56], [-9.68, -5.17, 19.56], [-6.68, -6.12, 19.56], [-8.19, -5.66, 21.33], [-4.37, -8.45, 21.32], [-10.88, -2.32, 21.34], [-5.49, -8.94, 21.3], [-9.34, -2.79, 23.01], [-10.83, -5.65, 23.08], [-9.71, -5.14, 23.07], [-6.69, -6.17, 23.12], [-7.66, 5.53, 24.8], [-11.75, -2.87, 24.76], [-10.63, -2.32, 24.98], [-5.16, -9.05, 24.53], [-11.03, -4.47, 37.54], [-6.38, -6.11, 36.82], [-8.36, -4.18, 36.53], [-9.94, -6.49, 36.14], [-5.97, -3.94, 34.91], [-8.53, -4.18, 33.64], [-10.21, -6.5, 33.39], [-12.37, -4.59, 33.14], [-7.8, -6.24, 31.85], [-10.4, -6.54, 30.52], [-5.45, -6.02, 30.16], [-7.51, -4.07, 30.12], [-10.11, -4.16, 28.87], [-5.4, -6.16, 27.3], [-7.49, -4.43, 27.37], [-9.67, -6.28, 27.17], [-4.77, 2.59, 37.54], [-5.92, -10.34, 36.82], [-7.9, -8.42, 36.53], [-3.67, 0.56, 36.14], [-5.51, -8.17, 34.91], [-8.08, -8.41, 33.64], [-3.95, 0.56, 33.39], [-6.11, 2.47, 33.14], [-1.53, 0.81, 31.85], [-4.09, 0.49, 30.46], [-12.59, -4.64, 30.33], [-7.11, -8.31, 30.11], [-3.88, 2.62, 28.66], [-12.7, -4.31, 27.56], [-7.2, -8.23, 27.38], [-2.91, 0.49, 26.98], [-4.31, -1.65, 37.54], [-7.29, 2.35, 36.82], [-1.64, -1.36, 36.53], [-3.21, -3.67, 36.14], [-6.88, 4.53, 34.91], [-1.81, -1.36, 33.64], [-3.49, -3.68, 33.39], [-5.65, -1.76, 33.14], [-8.72, 2.22, 31.85], [-3.74, -3.75, 30.58], [-6.29, 2.41, 30.26], [-0.84, -1.28, 30.08], [-3.38, -1.65, 28.69], [-6.19, 2.55, 27.05], [-8.12, 4.56, 27.32], [-1.92, -3.6, 27.35], [-3.85, -5.88, 37.54], [-6.83, -1.88, 36.82], [-8.82, 0.05, 36.53], [-10.39, -2.26, 36.14], [-6.43, 0.29, 34.91], [-8.99, 0.05, 33.64], [-10.67, -2.27, 33.39], [-5.19, -6.0, 33.14], [-8.26, -2.01, 31.85], [-10.92, -2.2, 30.6], [-5.85, -1.74, 30.33], [-8.0, 0.14, 29.97], [-2.93, -5.8, 28.66], [-5.77, -2.22, 27.34], [-7.37, 0.04, 27.09], [-9.37, -2.17, 27.03]], "largest_force_eV_per_A": 0.127}, "run_times": ["structure search with the learned potential PET-MAD and D3 (240 atoms): 694 s on 16 vCPUs (Intel Xeon).", "r²SCAN+rVV10 potentials and edges of a bulk crystal in our DFT code (4 atoms): 4 s on 16 vCPUs (AMD EPYC).", "HSE06 band edges of a bulk crystal in our DFT code (4 atoms): 6 s on 16 vCPUs (AMD EPYC).", "r²SCAN+rVV10 relaxation of a slab in our DFT code, 5 runs (64 to 240 atoms): 72 to 3,170 s each on 16 vCPUs (AMD EPYC, Intel Xeon).", "r²SCAN+rVV10 single point of a slab in our DFT code, 2 runs (240 atoms): 495 to 547 s each on 60 vCPUs (Intel Xeon).", "r²SCAN+rVV10 single point of a slab in our DFT code, 3 runs (64 to 176 atoms): 130 to 202 s each on 16 vCPUs (Intel Xeon)."]}